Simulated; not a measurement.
{"series": "Wet etching of SiF₃–C(SiH₃)₃, with 3 further water molecules", "what_changes": "the etchant", "about": "These values are gathered from the members' own records, and the series may have further members that aren't given here. A pair of members is compared in the methods that have both. The methods disagree on it if two put it in opposite orders, each by more than any stated margin, and it's otherwise too close to tell if one is within that margin. Signs are counted likewise. A percentage is null where the mean size is within the margin. Agreement between methods doesn't show that they're right.", "quantities": [{"quantity": "the free-energy barrier at 25 °C, in kJ/mol, as the largest rise from the separate reactants, their complex or an intermediate", "methods_and_checks": ["Each cluster is a free molecule, whose name gives the bond that breaks after a dash, or as atoms 1 and 2 of its SMILES, and one step's rate isn't a film's etch rate. The functionals' values are def2-TZVPD single points by PySCF 2.15.1, in SMD water unless another continuum is named, on B3LYP-D4's structures, which a learned potential proposed, and with B3LYP-D4's vibrations. Any CCSD(T) is Psi4 1.11's DLPNO, with MP2's correction to the basis limit and ωB97M-V's solvation. The separate reactants are the cluster alone, and the etchant with its waters, each at 1 mol/L but for water, which is pure. Every method's barrier is along the path whose top is the lowest found by ωB97M-V, though it may start from a minimum beside that path, and every method's highest free energy is on that same path, which needn't be the lowest by the other methods. These calculations missed their check against measurements. ωB97M-V's barriers are 13 kJ/mol (17%) off on average for molecules in water, and order 49 of 53 clearly different pairs rightly, but its differences are about as far off as the measured ones are large. Against films' etch rates it's 27 kJ/mol (30%) off for Si, Ge and their compounds, and 44 (54%) too low for metals' oxides. It orders only 24 of 35 clear pairs of films rightly, and wrongly makes nitride faster than silica in dilute HF, and Ge slower than Si in H₂O₂."], "members": [{"member": "HF", "note": "Associative.", "ωB97M-V": 130.1, "PBE0-D3(BJ)": 133.4, "r²SCAN-D4": 119.3, "LC-ωPBE-D3(BJ)": 142.9, "ωB97M-V in C-PCM": 143.7}, {"member": "F⁻", "note": "Associative. Its record lists a doubt.", "ωB97M-V": 94.0, "PBE0-D3(BJ)": 89.8, "r²SCAN-D4": 81.4, "LC-ωPBE-D3(BJ)": 104.5, "ωB97M-V in C-PCM": 96.3}, {"member": "HF₂⁻", "note": "Associative. Its record lists a doubt.", "ωB97M-V": 87.6, "PBE0-D3(BJ)": 91.8, "r²SCAN-D4": 73.4, "LC-ωPBE-D3(BJ)": 110.6, "ωB97M-V in C-PCM": 99.9}], "agreement": {"margin": 4.0, "all methods": {"on_each_member's_sign": {"agree": 3, "disagree": 0}, "on_each_pair's_order": {"agree": 2, "disagree": 1}}, "PBE0-D3(BJ) against ωB97M-V": {"on_each_member's_sign": {"agree": 3, "disagree": 0}, "on_each_pair's_order": {"agree": 2, "disagree": 0, "too_close_to_tell": 1}, "mean_difference": 1.1, "mean_absolute_difference_as_percent_of_the_mean_size": 3.8, "mean_absolute_difference_in_changes_between_members_as_percent_of_their_mean_size": 19.8}, "r²SCAN-D4 against ωB97M-V": {"on_each_member's_sign": {"agree": 3, "disagree": 0}, "on_each_pair's_order": {"agree": 3, "disagree": 0}, "mean_difference": -12.5, "mean_absolute_difference_as_percent_of_the_mean_size": 12.1, "mean_absolute_difference_in_changes_between_members_as_percent_of_their_mean_size": 8.0}, "LC-ωPBE-D3(BJ) against ωB97M-V": {"on_each_member's_sign": {"agree": 3, "disagree": 0}, "on_each_pair's_order": {"agree": 2, "disagree": 1}, "mean_difference": 15.4, "mean_absolute_difference_as_percent_of_the_mean_size": 14.9, "mean_absolute_difference_in_changes_between_members_as_percent_of_their_mean_size": 29.4}, "ωB97M-V in C-PCM against ωB97M-V": {"on_each_member's_sign": {"agree": 3, "disagree": 0}, "on_each_pair's_order": {"agree": 2, "disagree": 0, "too_close_to_tell": 1}, "mean_difference": 9.4, "mean_absolute_difference_as_percent_of_the_mean_size": 9.0, "mean_absolute_difference_in_changes_between_members_as_percent_of_their_mean_size": 26.6}}}, {"quantity": "the path's highest free energy above the separate reactants at 25 °C, in kJ/mol", "methods_and_checks": ["Each cluster is a free molecule, whose name gives the bond that breaks after a dash, or as atoms 1 and 2 of its SMILES, and one step's rate isn't a film's etch rate. The functionals' values are def2-TZVPD single points by PySCF 2.15.1, in SMD water unless another continuum is named, on B3LYP-D4's structures, which a learned potential proposed, and with B3LYP-D4's vibrations. Any CCSD(T) is Psi4 1.11's DLPNO, with MP2's correction to the basis limit and ωB97M-V's solvation. The separate reactants are the cluster alone, and the etchant with its waters, each at 1 mol/L but for water, which is pure. Every method's barrier is along the path whose top is the lowest found by ωB97M-V, though it may start from a minimum beside that path, and every method's highest free energy is on that same path, which needn't be the lowest by the other methods. These calculations missed their check against measurements. ωB97M-V's barriers are 13 kJ/mol (17%) off on average for molecules in water, and order 49 of 53 clearly different pairs rightly, but its differences are about as far off as the measured ones are large. Against films' etch rates it's 27 kJ/mol (30%) off for Si, Ge and their compounds, and 44 (54%) too low for metals' oxides. It orders only 24 of 35 clear pairs of films rightly, and wrongly makes nitride faster than silica in dilute HF, and Ge slower than Si in H₂O₂."], "members": [{"member": "HF", "ωB97M-V": 130.1, "PBE0-D3(BJ)": 133.4, "r²SCAN-D4": 119.3, "LC-ωPBE-D3(BJ)": 142.9, "ωB97M-V in C-PCM": 143.7}, {"member": "F⁻", "ωB97M-V": 74.6, "PBE0-D3(BJ)": 81.6, "r²SCAN-D4": 63.5, "LC-ωPBE-D3(BJ)": 95.1, "ωB97M-V in C-PCM": 73.6}, {"member": "HF₂⁻", "ωB97M-V": 87.6, "PBE0-D3(BJ)": 91.8, "r²SCAN-D4": 71.8, "LC-ωPBE-D3(BJ)": 110.6, "ωB97M-V in C-PCM": 99.9}], "agreement": {"margin": 4.0, "all methods": {"on_each_member's_sign": {"agree": 3, "disagree": 0}, "on_each_pair's_order": {"agree": 3, "disagree": 0}}, "PBE0-D3(BJ) against ωB97M-V": {"on_each_member's_sign": {"agree": 3, "disagree": 0}, "on_each_pair's_order": {"agree": 3, "disagree": 0}, "mean_difference": 4.83, "mean_absolute_difference_as_percent_of_the_mean_size": 5.0, "mean_absolute_difference_in_changes_between_members_as_percent_of_their_mean_size": 6.7}, "r²SCAN-D4 against ωB97M-V": {"on_each_member's_sign": {"agree": 3, "disagree": 0}, "on_each_pair's_order": {"agree": 3, "disagree": 0}, "mean_difference": -12.6, "mean_absolute_difference_as_percent_of_the_mean_size": 12.9, "mean_absolute_difference_in_changes_between_members_as_percent_of_their_mean_size": 9.0}, "LC-ωPBE-D3(BJ) against ωB97M-V": {"on_each_member's_sign": {"agree": 3, "disagree": 0}, "on_each_pair's_order": {"agree": 3, "disagree": 0}, "mean_difference": 18.8, "mean_absolute_difference_as_percent_of_the_mean_size": 19.3, "mean_absolute_difference_in_changes_between_members_as_percent_of_their_mean_size": 18.4}, "ωB97M-V in C-PCM against ωB97M-V": {"on_each_member's_sign": {"agree": 3, "disagree": 0}, "on_each_pair's_order": {"agree": 3, "disagree": 0}, "mean_difference": 8.3, "mean_absolute_difference_as_percent_of_the_mean_size": 9.2, "mean_absolute_difference_in_changes_between_members_as_percent_of_their_mean_size": 26.3}}}]}